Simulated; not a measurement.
{"series": "Ordered monolayers: R = benzyl; bare GaN(10-10); 2.43 molecules per nm²", "what_changes": "the head", "about": "These values are gathered from the members' own records, and the series may have further members that aren't given here. A pair of members is compared in the methods that have both. The methods disagree on it if two put it in opposite orders, each by more than any stated margin, and it's otherwise too close to tell if one is within that margin. Signs are counted likewise. A percentage is null where the mean size is within the margin. Agreement between methods doesn't show that they're right.", "quantities": [{"quantity": "the energy of the equation, per molecule, in eV", "methods_and_checks": ["Plane-wave PAW DFT in VASP 6.6.1, at 0 K with no vibrations. rev-vdW-DF2 relaxed the structures, and r²SCAN+rVV10, optB88-vdW and BEEF-vdW are single points on those. These calculations missed our marks against measured monolayers, as their changes of work function are off by 69 to 87%, mostly too negative, and their energies are unchecked. A second, harder search of 55 random layers found a packing over 0.1 eV lower for 3 of them, by up to 0.3 eV (16%). It moved their changes of work function, which depend strongly on the packing, by about 0.14 eV (12%) on average, and by up to 1.6 eV."], "members": [{"member": "R–COOH → RCOO* + H*", "rev-vdW-DF2": -3.88, "r²SCAN+rVV10": -4.26, "optB88-vdW": -4.17, "BEEF-vdW": -3.48}, {"member": "R–PO(OH)₂ → RPO₃H* + H*", "note": "Protons moved as it relaxed. In each cell the molecules have given 4 to the face, where by the equation they give 2. The values are of the relaxed structure.", "rev-vdW-DF2": -5.69, "r²SCAN+rVV10": -6.18, "optB88-vdW": -6.03, "BEEF-vdW": -5.14}, {"member": "R–SH → RS* + H*", "rev-vdW-DF2": -3.16, "r²SCAN+rVV10": -3.44, "optB88-vdW": -3.36, "BEEF-vdW": -2.77}], "agreement": {"margin": 0.1, "all methods": {"on_each_member's_sign": {"agree": 3, "disagree": 0}, "on_each_pair's_order": {"agree": 3, "disagree": 0}}, "r²SCAN+rVV10 against rev-vdW-DF2": {"on_each_member's_sign": {"agree": 3, "disagree": 0}, "on_each_pair's_order": {"agree": 3, "disagree": 0}, "mean_difference": -0.383, "mean_absolute_difference_as_percent_of_the_mean_size": 9.0, "mean_absolute_difference_in_changes_between_members_as_percent_of_their_mean_size": 8.3}, "optB88-vdW against rev-vdW-DF2": {"on_each_member's_sign": {"agree": 3, "disagree": 0}, "on_each_pair's_order": {"agree": 3, "disagree": 0}, "mean_difference": -0.277, "mean_absolute_difference_as_percent_of_the_mean_size": 6.5, "mean_absolute_difference_in_changes_between_members_as_percent_of_their_mean_size": 5.5}, "BEEF-vdW against rev-vdW-DF2": {"on_each_member's_sign": {"agree": 3, "disagree": 0}, "on_each_pair's_order": {"agree": 3, "disagree": 0}, "mean_difference": 0.447, "mean_absolute_difference_as_percent_of_the_mean_size": 10.5, "mean_absolute_difference_in_changes_between_members_as_percent_of_their_mean_size": 6.3}}}, {"quantity": "the change of work function, in eV", "methods_and_checks": ["Plane-wave PAW DFT in VASP 6.6.1, at 0 K with no vibrations. rev-vdW-DF2 relaxed the structures, and r²SCAN+rVV10, optB88-vdW and BEEF-vdW are single points on those. These calculations missed our marks against measured monolayers, as their changes of work function are off by 69 to 87%, mostly too negative, and their energies are unchecked. A second, harder search of 55 random layers found a packing over 0.1 eV lower for 3 of them, by up to 0.3 eV (16%). It moved their changes of work function, which depend strongly on the packing, by about 0.14 eV (12%) on average, and by up to 1.6 eV."], "members": [{"member": "R–COOH → RCOO* + H*", "rev-vdW-DF2": -1.26, "r²SCAN+rVV10": -1.25, "optB88-vdW": -1.25, "BEEF-vdW": -1.17}, {"member": "R–PO(OH)₂ → RPO₃H* + H*", "note": "Protons moved as it relaxed. In each cell the molecules have given 4 to the face, where by the equation they give 2. The values are of the relaxed structure.", "rev-vdW-DF2": 0.31, "r²SCAN+rVV10": 0.4, "optB88-vdW": 0.32, "BEEF-vdW": 0.46}, {"member": "R–SH → RS* + H*", "rev-vdW-DF2": -0.36, "r²SCAN+rVV10": -0.29, "optB88-vdW": -0.35, "BEEF-vdW": -0.26}], "agreement": {"margin": 0.3, "all methods": {"on_each_member's_sign": {"agree": 2, "disagree": 0, "too_close_to_tell": 1}, "on_each_pair's_order": {"agree": 3, "disagree": 0}}, "r²SCAN+rVV10 against rev-vdW-DF2": {"on_each_member's_sign": {"agree": 2, "disagree": 0, "too_close_to_tell": 1}, "on_each_pair's_order": {"agree": 3, "disagree": 0}, "mean_difference": 0.0567, "mean_absolute_difference_as_percent_of_the_mean_size": 8.8, "mean_absolute_difference_in_changes_between_members_as_percent_of_their_mean_size": 5.1}, "optB88-vdW against rev-vdW-DF2": {"on_each_member's_sign": {"agree": 3, "disagree": 0}, "on_each_pair's_order": {"agree": 3, "disagree": 0}, "mean_difference": 0.01, "mean_absolute_difference_as_percent_of_the_mean_size": 1.6, "mean_absolute_difference_in_changes_between_members_as_percent_of_their_mean_size": 0.0}, "BEEF-vdW against rev-vdW-DF2": {"on_each_member's_sign": {"agree": 2, "disagree": 0, "too_close_to_tell": 1}, "on_each_pair's_order": {"agree": 3, "disagree": 0}, "mean_difference": 0.113, "mean_absolute_difference_as_percent_of_the_mean_size": 17.6, "mean_absolute_difference_in_changes_between_members_as_percent_of_their_mean_size": 3.8}}}]}